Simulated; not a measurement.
{"series": "Tensile strength of grain boundaries of Ni (fcc) with H", "what_changes": "the boundary, and with it the coverage", "about": "These values are gathered from the members' own records, and the series may have further members that aren't given here. A pair of members is compared in the methods that have both. The methods disagree on it if two put it in opposite orders, each by more than any stated margin, and it's otherwise too close to tell if one is within that margin. Signs are counted likewise. A percentage is null where the mean size is within the margin. Agreement between methods doesn't show that they're right.", "quantities": [{"quantity": "the ideal tensile strength, in GPa", "methods_and_checks": ["Plane-wave PAW DFT in VASP 6.6.1 (our patched build, which its runs name), at 0 K, without vibrations or spin–orbit coupling. A periodic bicrystal is stretched along its boundaries' normal, with its width held at the bulk's and no shear strain, and its atoms are relaxed at each step. The strength is the highest normal stress on that path. r²SCAN, PBEsol and RPBE each have a path of their own, on their own lattice and with their own random shaking. The cell is too small for a crack or a dislocation to start locally, so this is an ideal strength, far above a real one. In our tests, other shaking and a finer k-mesh changed 15 strengths of six boundaries by a median 2%, but one by over 10% (Cu with Bi), and moved Cu's stresses before the peak by up to 9% of its strength, and Al's by about 5%. Merely rerunning an Ir boundary that rearranges changed its strength by up to 12%. Doubling the cell's narrow side lowered the strength of Mo's Σ5 (310) by 11%, and made the Σ3 (111) of Mo and W give way sooner too, but didn't change that of NiAl's Σ5 (310). A second code, our DFT code, with the unstretched cell's height and shear relaxed, gave seven r²SCAN strengths from 5% lower to 0.5% higher. This sort passed its lab check, of the sign of a guest's effect in metals, but with no margin. By the median of two or three boundaries, r²SCAN had the right sign for 36 of 37 pairs of guest and metal that mechanical tests find embrittled, and for 4 of 6 that they find strengthened. Three of those six changes are within 2% of zero, and it wrongly has Th weaken Ir by about 30%. Two more pairs had too few values. Most of the measurements are loose, and the strengths' sizes are unchecked."], "members": [{"member": "Σ5 (210)[001] symmetric tilt boundary, at 7.4 atoms per nm²"}, {"member": "Σ5 (310)[001] symmetric tilt boundary, at 5.2 atoms per nm²"}]}, {"quantity": "its change from that of the clean boundary, in per cent", "methods_and_checks": ["Plane-wave PAW DFT in VASP 6.6.1 (our patched build, which its runs name), at 0 K, without vibrations or spin–orbit coupling. A periodic bicrystal is stretched along its boundaries' normal, with its width held at the bulk's and no shear strain, and its atoms are relaxed at each step. The strength is the highest normal stress on that path. r²SCAN, PBEsol and RPBE each have a path of their own, on their own lattice and with their own random shaking. The cell is too small for a crack or a dislocation to start locally, so this is an ideal strength, far above a real one. In our tests, other shaking and a finer k-mesh changed 15 strengths of six boundaries by a median 2%, but one by over 10% (Cu with Bi), and moved Cu's stresses before the peak by up to 9% of its strength, and Al's by about 5%. Merely rerunning an Ir boundary that rearranges changed its strength by up to 12%. Doubling the cell's narrow side lowered the strength of Mo's Σ5 (310) by 11%, and made the Σ3 (111) of Mo and W give way sooner too, but didn't change that of NiAl's Σ5 (310). A second code, our DFT code, with the unstretched cell's height and shear relaxed, gave seven r²SCAN strengths from 5% lower to 0.5% higher. This sort passed its lab check, of the sign of a guest's effect in metals, but with no margin. By the median of two or three boundaries, r²SCAN had the right sign for 36 of 37 pairs of guest and metal that mechanical tests find embrittled, and for 4 of 6 that they find strengthened. Three of those six changes are within 2% of zero, and it wrongly has Th weaken Ir by about 30%. Two more pairs had too few values. Most of the measurements are loose, and the strengths' sizes are unchecked."], "members": [{"member": "Σ5 (210)[001] symmetric tilt boundary, at 7.4 atoms per nm²"}, {"member": "Σ5 (310)[001] symmetric tilt boundary, at 5.2 atoms per nm²"}]}]}